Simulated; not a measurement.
{"material": "Pm-3m VTc(100) on I-42d AgInTe₂(001)", "family": "metals on semiconductors and insulators", "design": {"substrate": "AgInTe2", "film": "VTc", "fit": 1}, "method": "One abrupt interface between two stoichiometric slabs in vacuum, at 0 K, with the film strained to the substrate. Indices are on the axes of each space group's standard setting. Each crystal was relaxed beforehand in r²SCAN+rVV10 in VASP. The learned potential PET-MAD ranked its faces and endings, and with D3 chose the arrangement, and but for magnetic metals and some other magnets set the film's thinning and inner displacements and each slab's far face, which DFT holds as they are. r²SCAN+rVV10 in our DFT code (PAW, 480 eV, dipole correction) relaxed up to 6 Å on each side of the interface, and the same atoms of each slab alone, for up to three pairs of endings. The values are those of the pair with the highest work of separation less the cost of its two cuts, which is the potential's less what the bare slabs gain in DFT. Band edges are those of the unstrained bulk crystals in HSE06, plus any spin–orbit shift from r²SCAN in VASP, lined up by the atoms' potentials in each slab's middle, and followed to the interface along any field there.", "check_against_measurements": {"summary": "The barriers were compared with published measurements on 249 pairs, whatever face was measured and with a pair's two barriers related by its measured gap, and were 0.45 eV off for electrons and 0.53 for holes (root mean square), with the largest misses on wide gaps. Their differences between two substrates under one metal beat predicting none, though for electrons only narrowly without the gaps of over 5 eV, but those between two metals on one substrate didn't: they were 0.44 eV off against 0.38, though 70% of those measured at 0.2 eV or more had the right sign. The works were compared with those of 62 pairs, mostly from liquid drops on ceramics or glass and then raised by 28% (the median by which the solid metals' calculated surface energies exceed their liquids' measured surface tensions), and were 0.76 J/m² too high on average, most of all on nitrides, SiC and diamond, and their differences were worse than predicting none (1.04 against 0.54 J/m²). The dipole is unchecked. Where two metals' barriers were calculated to differ by 0.65 eV or more, the measured difference was typically a third of that, so a ranking of metals is the calculation's, and may not hold in real contacts. The 25 electron barriers that were calculated at 0.6 eV or less, with 1.5 eV or more for holes, were 0.5 eV too low on average. About a fifth of the library was added after this comparison: most of its magnets, ordered alloys and semimetals, every crystal of over 24 atoms, and those with Pr, Nd or a noble gas. Eleven electron barriers with those metals, seven of them Cr's, were then 0.77 eV off, or 0.43 without Cr on BN, which was 2.2 eV too low. Three more were stopped unfinished.", "properties": {"electron barrier": {"bar": "missed, with an error in a change of substrate of 0.63 eV, against a bar of 0.40 and 1.31 for predicting no change", "least_change_taken_as_resolved": "0.65 eV"}, "hole barrier": {"bar": "missed, with an error in a change of substrate of 0.80 eV, against a bar of 0.40 and 1.71 for predicting no change", "least_change_taken_as_resolved": "0.8 eV"}}, "failed": {"a barrier's change between two metals on one substrate": "an error of 0.44 eV, against a bar of 0.40 and 0.38 for predicting no change", "work of separation": "an error in a change of 1.04 J/m², against a bar of 0.45 and 0.54 for predicting no change"}}, "known_limit": "Against measurements of liquid metals on crystals with a gap, this method's works of separation did worse than predicting no change. They are those of ideal, clean faces, and can be many times the measured ones, above all on diamond, SiC and nitrides. Our DFT code often warns that a k-mesh, which is shifted off Γ, lacks the crystal's symmetry. For 107 bulk crystals with that warning, the HSE06 gaps were within 0.1 eV of VASP's. Its effect on the slabs is untested.", "warnings": ["Nothing tests how far the two crystals would react in time, or whether this interface could be grown. Other faces, endings or oxygen contents can give very different values."], "caution": "Some of these results are doubtful; see the notes after them.", "substrate": {"formula": "AgInTe2", "space_group": "I-42d", "lattice_lengths_A": [6.496, 6.496, 12.691], "face": "(001)", "cells_in_the_ending": 1, "outer_planes_before_relaxing": "Te, AgIn at 1.6 Å (the cut goes through a plane of Te₂, and leaves it partly filled, with Te)", "on_the_relaxed_bare_face": "each element's outermost atom lies at a depth of 0.0 Å for Te, 1.9 Å for Ag and 2.1 Å for In", "hse06_gap_eV": 0.8, "r2scan_rvv10_gap_without_spin_orbit_coupling_eV": 0.55, "spin_orbit_coupling_included": true, "bare_ionisation_energy_eV": 5.77, "bare_electron_affinity_eV": 4.97}, "film": {"formula": "VTc", "space_group": "Pm-3m", "lattice_lengths_A": [3.003, 3.003, 3.003], "face": "(100)", "cells_in_the_ending": 1, "outer_planes_before_relaxing": "Tc, V at 1.5 Å", "on_the_relaxed_bare_face": "each element's outermost atom lies at a depth of 0.0 Å for Tc and 1.3 Å for V", "note": "The lattice lengths are the unstrained crystal's, and the bare levels the strained film's.", "bare_work_function_eV": 4.06}, "fit": "5 cells of VTc(100) on 1 of AgInTe₂(001), with [02-1] along [100], in 42.2 Å² and 68 atoms; the film is strained by −3.3% and −3.3% in the plane and +1.6% along its normal", "values": {"electron_barrier_eV": 0.41, "hole_barrier_eV": 0.39, "work_of_separation_J_per_m2": 2.45, "shortest_distance_across_A": 2.63, "interface_dipole_eV": -1.33}, "standard_errors": {"work_of_separation_J_per_m2": 0.06, "electron_barrier_eV": 0.12, "hole_barrier_eV": 0.12, "interface_dipole_eV": 0.13, "shortest_distance_across_A": 0.01}, "definitions": {"electron_barrier_eV": "The substrate's conduction edge less the Fermi level.", "hole_barrier_eV": "The Fermi level less the substrate's valence edge.", "work_of_separation_J_per_m2": "The energy to part the interface into two relaxed slabs, with the film still strained.", "shortest_distance_across_A": "The shortest distance between an atom of the substrate and one of the film.", "interface_dipole_eV": "How far joining raises the film's levels against the substrate's, from where a common vacuum level puts them.", "standard_errors": "Rough allowances for tied endings, a field in a slab, charge in r²SCAN's bands or a semimetal's gap on the k-mesh. They aren't statistical, and leave out the method's own error."}, "search": ["the learned potential PET-MAD, with D3's dispersion, relaxed 32 placings of 2 pairs of endings, and has a work of separation of 2.58 J/m² for this one", "AgInTe₂ ends, before relaxing and in one cell of its face, in Te, AgIn at 1.6 Å (the cut goes through a plane of Te₂, and leaves it partly filled, with Te)", "VTc ends, before relaxing and in one cell of its face, in Tc, V at 1.5 Å"], "other_endings": ["in the same DFT with VTc ending in V, Tc at 1.5 Å, which ranks 0.02 J/m² behind: electron barrier 0.18 eV, hole barrier 0.62 eV, dipole −1.07 eV and work of separation 2.58 J/m², with a bare work function of 4.09 eV for VTc and V–In nearest across (its joined cell's furthest atom, of Te, moved 1.81 Å; less sure, for charge in r²SCAN's own bands and a rearranged joined cell)", "another pair of endings ties with the first, in this ranking or in the potential's alone, so its values could have come first"], "bonding": "shortest distance across 2.63 Å (Tc–In, the film's atom first); contacts within 1.17 times their covalent radii and 0.7 Å of both atoms' shortest: Tc–In 7.1 per nm² at 2.63–3.08 Å, Tc–Te 14.2 per nm² at 2.70–2.87 Å, Tc–Ag 9.5 per nm² at 2.74–3.15 Å, V–Te 2.4 per nm² at 3.18 Å", "structure": {"cell_A": [[6.496, 0.0, 0.0], [0.0, 6.496, 0.0], [0.0, 0.0, 46.08]], "symbols": "Te Ag In Te Te Ag In Te Te Ag In Te Te Ag In Te Te Ag In Te Te Ag In Te Te Ag In Te V Tc V Tc V Tc V Tc V Tc V Tc V Tc V Tc V Tc V Tc V Tc V Tc V Tc V Tc V Tc V Tc V Tc V Tc V Tc V Tc", "substrate_atoms": 28, "positions_from_the_learned_potential_A": [[4.59, 5.43, 6.59], [4.15, 3.6, 8.45], [5.99, 6.09, 8.75], [1.65, 4.73, 9.89], [4.76, 1.65, 10.21], [3.06, 6.34, 11.65], [0.05, 3.26, 11.68], [4.87, 4.9, 13.25], [1.62, 1.6, 13.25], [0.0, 0.0, 14.83], [3.25, 3.25, 14.83], [4.9, 1.62, 16.42], [1.6, 4.87, 16.42], [0.0, 3.25, 18.0], [3.25, 0.0, 18.0], [1.62, 1.65, 19.59], [4.87, 4.84, 19.59], [3.25, 3.25, 21.18], [0.0, 0.0, 21.18], [1.65, 4.87, 22.76], [4.84, 1.62, 22.76], [3.1, 0.57, 24.67], [0.18, 3.14, 24.37], [4.31, 4.5, 25.02], [1.1, 1.28, 26.48], [4.93, 6.22, 27.0], [3.99, 2.6, 26.99], [1.2, 4.56, 27.22], [6.37, 1.92, 39.49], [5.72, 3.87, 38.12], [6.37, 1.92, 36.54], [5.72, 3.87, 35.05], [6.37, 1.93, 33.51], [5.72, 3.87, 32.04], [6.36, 1.97, 30.45], [5.74, 3.96, 29.04], [1.18, 4.52, 39.49], [0.52, 6.47, 38.12], [1.17, 4.52, 36.54], [0.52, 6.47, 35.05], [1.18, 4.52, 33.51], [0.53, 6.48, 32.03], [1.17, 4.53, 30.46], [0.54, 0.02, 28.98], [3.78, 3.22, 39.49], [3.12, 5.17, 38.12], [3.77, 3.22, 36.54], [3.12, 5.17, 35.05], [3.77, 3.22, 33.51], [3.12, 5.17, 32.04], [3.74, 3.23, 30.46], [3.13, 5.12, 29.05], [5.08, 5.82, 39.49], [4.42, 1.27, 38.12], [5.07, 5.82, 36.54], [4.42, 1.27, 35.05], [5.07, 5.82, 33.52], [4.42, 1.27, 32.07], [5.11, 5.82, 30.5], [4.45, 1.26, 29.2], [2.48, 0.62, 39.49], [1.82, 2.57, 38.12], [2.47, 0.62, 36.54], [1.82, 2.57, 35.05], [2.47, 0.62, 33.51], [1.82, 2.57, 32.01], [2.49, 0.6, 30.45], [1.77, 2.53, 28.9]], "relaxed_positions_A": [[4.59, 5.43, 6.59], [4.15, 3.6, 8.45], [5.99, 6.09, 8.75], [1.65, 4.73, 9.89], [4.76, 1.65, 10.21], [3.06, 6.34, 11.65], [0.05, 3.26, 11.68], [4.87, 4.9, 13.25], [1.62, 1.6, 13.25], [0.0, 0.0, 14.83], [3.25, 3.25, 14.83], [4.9, 1.62, 16.42], [1.6, 4.87, 16.42], [0.0, 3.25, 18.0], [3.25, 0.0, 18.0], [1.62, 1.65, 19.59], [4.87, 4.84, 19.59], [3.25, 3.25, 21.18], [0.0, 0.0, 21.18], [1.65, 4.87, 22.76], [4.84, 1.62, 22.76], [3.11, 0.56, 24.68], [0.15, 3.14, 24.38], [4.3, 4.5, 25.06], [1.13, 1.31, 26.51], [4.95, 6.26, 27.0], [3.98, 2.53, 26.98], [1.21, 4.58, 27.28], [6.39, 1.94, 39.58], [5.73, 3.89, 38.21], [6.38, 1.94, 36.62], [5.73, 3.89, 35.14], [6.38, 1.94, 33.56], [5.73, 3.89, 32.09], [6.37, 1.98, 30.49], [5.71, 4.0, 29.06], [1.19, 4.54, 39.58], [0.53, 6.48, 38.21], [1.18, 4.54, 36.62], [0.54, 6.49, 35.14], [1.19, 4.54, 33.56], [0.54, 6.49, 32.09], [1.19, 4.55, 30.46], [0.57, 0.04, 29.03], [3.79, 3.24, 39.58], [3.13, 5.19, 38.21], [3.78, 3.24, 36.62], [3.13, 5.19, 35.14], [3.78, 3.23, 33.56], [3.13, 5.18, 32.09], [3.75, 3.24, 30.49], [3.16, 5.12, 29.1], [5.09, 5.84, 39.58], [4.43, 1.29, 38.21], [5.08, 5.83, 36.62], [4.43, 1.29, 35.14], [5.08, 5.84, 33.57], [4.44, 1.29, 32.13], [5.12, 5.84, 30.54], [4.45, 1.27, 29.24], [2.49, 0.64, 39.58], [1.83, 2.59, 38.21], [2.48, 0.64, 36.62], [1.83, 2.59, 35.14], [2.49, 0.64, 33.56], [1.83, 2.58, 32.07], [2.51, 0.61, 30.5], [1.77, 2.53, 28.96]], "largest_force_eV_per_A": 0.03}, "notes_on_the_results": {"warnings": ["AgInTe₂'s bare levels, and so the dipole, are those of its partly filled plane, and may be far from a real surface's. So may the line-up, where the crystals hardly bond.", "The joined cell has rearranged, moving an atom of Te in AgInTe₂ by 1.9 Å, and another search could end elsewhere."]}, "run_times": ["structure search with the learned potential PET-MAD and D3 (68 atoms): 198 s on 16 vCPUs (AMD EPYC).", "r²SCAN+rVV10 potentials and edges of a bulk crystal in our DFT code (8 atoms): 6 s on 16 vCPUs (AMD EPYC).", "HSE06 band edges of a bulk crystal in our DFT code (8 atoms): 16 s on 16 vCPUs (AMD EPYC).", "r²SCAN+rVV10 relaxation of a slab in our DFT code, 5 runs (28 to 68 atoms): 58 to 507 s each on 16 vCPUs (AMD EPYC, Intel Xeon).", "r²SCAN+rVV10 single point of a slab in our DFT code, 5 runs (28 to 68 atoms): 26 to 390 s each on 16 vCPUs (AMD EPYC)."]}